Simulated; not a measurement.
{"series": "Wet etching of Si(CH₃)(OH)₂–OSiH₃ by OH⁻", "what_changes": "the number of explicit waters", "about": "These values are gathered from the members' own records, and the series may have further members that aren't given here. A pair of members is compared in the methods that have both. The methods disagree on it if two put it in opposite orders, each by more than any stated margin, and it's otherwise too close to tell if one is within that margin. Signs are counted likewise. A percentage is null where the mean size is within the margin. Agreement between methods doesn't show that they're right.", "quantities": [{"quantity": "the free-energy barrier at 25 °C, in kJ/mol, as the largest rise from the separate reactants, their complex or an intermediate", "methods_and_checks": ["Each cluster is a free molecule, whose name gives the bond that breaks after a dash, or as atoms 1 and 2 of its SMILES, and one step's rate isn't a film's etch rate. The functionals' values are def2-TZVPD single points by PySCF 2.15.1, in SMD water unless another continuum is named, on B3LYP-D4's structures, which a learned potential proposed, and with B3LYP-D4's vibrations. Any CCSD(T) is Psi4 1.11's DLPNO, with MP2's correction to the basis limit and ωB97M-V's solvation. The separate reactants are the cluster alone, and the etchant with its waters, each at 1 mol/L but for water, which is pure. Every method's barrier is along the path whose top is the lowest found by ωB97M-V, though it may start from a minimum beside that path, and every method's highest free energy is on that same path, which needn't be the lowest by the other methods. These calculations missed their check against measurements. ωB97M-V's barriers are 13 kJ/mol (17%) off on average for molecules in water, and order 49 of 53 clearly different pairs rightly, but its differences are about as far off as the measured ones are large. Against films' etch rates it's 27 kJ/mol (30%) off for Si, Ge and their compounds, and 44 (54%) too low for metals' oxides. It orders only 24 of 35 clear pairs of films rightly, and wrongly makes nitride faster than silica in dilute HF, and Ge slower than Si in H₂O₂.", {"for": ["no further water molecules", "1 further water molecule"], "about": "The continuum alone hydrates a small ion too weakly, so with few waters the separate reactants lie too high, by tens of kJ/mol where there are none, and the levels above them are too low. The barrier can still be much higher, with so little water to carry a proton or hydrate the group that leaves."}, "Water's own path also runs in such a bath, so a barrier above water's doesn't mean that this etchant slows the step."], "members": [{"member": "no further water molecules", "note": "Associative.", "ωB97M-V": 56.3, "PBE0-D3(BJ)": 62.3, "r²SCAN-D4": 60.1, "LC-ωPBE-D3(BJ)": 61.2, "CCSD(T)": 60.1, "ωB97M-V in C-PCM": 53.2}, {"member": "1 further water molecule", "note": "Associative.", "ωB97M-V": 52.9, "PBE0-D3(BJ)": 58.0, "r²SCAN-D4": 54.4, "LC-ωPBE-D3(BJ)": 55.7, "CCSD(T)": 56.0, "ωB97M-V in C-PCM": 46.8}, {"member": "2 further water molecules", "note": "Associative.", "ωB97M-V": 54.5, "PBE0-D3(BJ)": 60.1, "r²SCAN-D4": 54.1, "LC-ωPBE-D3(BJ)": 58.9, "CCSD(T)": 58.5, "ωB97M-V in C-PCM": 47.9}, {"member": "3 further water molecules", "note": "Associative.", "ωB97M-V": 62.5, "PBE0-D3(BJ)": 69.9, "r²SCAN-D4": 63.1, "LC-ωPBE-D3(BJ)": 69.0, "CCSD(T)": 66.7, "ωB97M-V in C-PCM": 57.1}, {"member": "4 further water molecules", "note": "Associative.", "ωB97M-V": 63.0, "PBE0-D3(BJ)": 71.0, "r²SCAN-D4": 65.5, "LC-ωPBE-D3(BJ)": 68.2, "ωB97M-V in C-PCM": 59.3}, {"member": "6 further water molecules", "note": "Associative.", "ωB97M-V": 61.1, "PBE0-D3(BJ)": 67.2, "r²SCAN-D4": 62.9, "LC-ωPBE-D3(BJ)": 65.2, "ωB97M-V in C-PCM": 57.4}], "agreement": {"margin": 4.0, "all methods": {"on_each_member's_sign": {"agree": 6, "disagree": 0}, "on_each_pair's_order": {"agree": 7, "disagree": 0, "too_close_to_tell": 8}}, "PBE0-D3(BJ) against ωB97M-V": {"on_each_member's_sign": {"agree": 6, "disagree": 0}, "on_each_pair's_order": {"agree": 9, "disagree": 0, "too_close_to_tell": 6}, "mean_difference": 6.37, "mean_absolute_difference_as_percent_of_the_mean_size": 10.9, "mean_absolute_difference_in_changes_between_members_as_percent_of_their_mean_size": 25.2}, "r²SCAN-D4 against ωB97M-V": {"on_each_member's_sign": {"agree": 6, "disagree": 0}, "on_each_pair's_order": {"agree": 7, "disagree": 0, "too_close_to_tell": 8}, "mean_difference": 1.63, "mean_absolute_difference_as_percent_of_the_mean_size": 3.0, "mean_absolute_difference_in_changes_between_members_as_percent_of_their_mean_size": 34.0}, "LC-ωPBE-D3(BJ) against ωB97M-V": {"on_each_member's_sign": {"agree": 6, "disagree": 0}, "on_each_pair's_order": {"agree": 8, "disagree": 0, "too_close_to_tell": 7}, "mean_difference": 4.65, "mean_absolute_difference_as_percent_of_the_mean_size": 8.0, "mean_absolute_difference_in_changes_between_members_as_percent_of_their_mean_size": 28.1}, "ωB97M-V in C-PCM against ωB97M-V": {"on_each_member's_sign": {"agree": 6, "disagree": 0}, "on_each_pair's_order": {"agree": 8, "disagree": 0, "too_close_to_tell": 7}, "mean_difference": -4.77, "mean_absolute_difference_as_percent_of_the_mean_size": 8.2, "mean_absolute_difference_in_changes_between_members_as_percent_of_their_mean_size": 33.3}, "CCSD(T) against ωB97M-V": {"on_each_member's_sign": {"agree": 4, "disagree": 0}, "on_each_pair's_order": {"agree": 3, "disagree": 0, "too_close_to_tell": 3}, "mean_difference": 3.78, "mean_absolute_difference_as_percent_of_the_mean_size": 6.7, "mean_absolute_difference_in_changes_between_members_as_percent_of_their_mean_size": 11.4}}}, {"quantity": "the path's highest free energy above the separate reactants at 25 °C, in kJ/mol", "methods_and_checks": ["Each cluster is a free molecule, whose name gives the bond that breaks after a dash, or as atoms 1 and 2 of its SMILES, and one step's rate isn't a film's etch rate. The functionals' values are def2-TZVPD single points by PySCF 2.15.1, in SMD water unless another continuum is named, on B3LYP-D4's structures, which a learned potential proposed, and with B3LYP-D4's vibrations. Any CCSD(T) is Psi4 1.11's DLPNO, with MP2's correction to the basis limit and ωB97M-V's solvation. The separate reactants are the cluster alone, and the etchant with its waters, each at 1 mol/L but for water, which is pure. Every method's barrier is along the path whose top is the lowest found by ωB97M-V, though it may start from a minimum beside that path, and every method's highest free energy is on that same path, which needn't be the lowest by the other methods. These calculations missed their check against measurements. ωB97M-V's barriers are 13 kJ/mol (17%) off on average for molecules in water, and order 49 of 53 clearly different pairs rightly, but its differences are about as far off as the measured ones are large. Against films' etch rates it's 27 kJ/mol (30%) off for Si, Ge and their compounds, and 44 (54%) too low for metals' oxides. It orders only 24 of 35 clear pairs of films rightly, and wrongly makes nitride faster than silica in dilute HF, and Ge slower than Si in H₂O₂.", {"for": ["no further water molecules", "1 further water molecule"], "about": "The continuum alone hydrates a small ion too weakly, so with few waters the separate reactants lie too high, by tens of kJ/mol where there are none, and the levels above them are too low. The barrier can still be much higher, with so little water to carry a proton or hydrate the group that leaves."}, "Water's own path also runs in such a bath, so a barrier above water's doesn't mean that this etchant slows the step."], "members": [{"member": "no further water molecules", "ωB97M-V": 9.4, "PBE0-D3(BJ)": 11.7, "r²SCAN-D4": 4.9, "LC-ωPBE-D3(BJ)": 16.3, "CCSD(T)": 12.3, "ωB97M-V in C-PCM": -13.0}, {"member": "1 further water molecule", "ωB97M-V": 28.7, "PBE0-D3(BJ)": 31.4, "r²SCAN-D4": 24.1, "LC-ωPBE-D3(BJ)": 35.7, "CCSD(T)": 31.2, "ωB97M-V in C-PCM": 11.8}, {"member": "2 further water molecules", "ωB97M-V": 38.0, "PBE0-D3(BJ)": 41.5, "r²SCAN-D4": 33.3, "LC-ωPBE-D3(BJ)": 45.7, "CCSD(T)": 41.4, "ωB97M-V in C-PCM": 26.3}, {"member": "3 further water molecules", "ωB97M-V": 49.0, "PBE0-D3(BJ)": 54.3, "r²SCAN-D4": 45.8, "LC-ωPBE-D3(BJ)": 57.7, "CCSD(T)": 52.9, "ωB97M-V in C-PCM": 43.3}, {"member": "4 further water molecules", "ωB97M-V": 54.5, "PBE0-D3(BJ)": 57.1, "r²SCAN-D4": 51.2, "LC-ωPBE-D3(BJ)": 62.6, "ωB97M-V in C-PCM": 45.5}, {"member": "6 further water molecules", "ωB97M-V": 50.6, "PBE0-D3(BJ)": 52.7, "r²SCAN-D4": 46.4, "LC-ωPBE-D3(BJ)": 60.1, "ωB97M-V in C-PCM": 42.2}], "agreement": {"margin": 4.0, "all methods": {"on_each_member's_sign": {"agree": 5, "disagree": 1}, "on_each_pair's_order": {"agree": 12, "disagree": 0, "too_close_to_tell": 3}}, "PBE0-D3(BJ) against ωB97M-V": {"on_each_member's_sign": {"agree": 6, "disagree": 0}, "on_each_pair's_order": {"agree": 12, "disagree": 0, "too_close_to_tell": 3}, "mean_difference": 3.08, "mean_absolute_difference_as_percent_of_the_mean_size": 8.0, "mean_absolute_difference_in_changes_between_members_as_percent_of_their_mean_size": 6.5}, "r²SCAN-D4 against ωB97M-V": {"on_each_member's_sign": {"agree": 6, "disagree": 0}, "on_each_pair's_order": {"agree": 13, "disagree": 0, "too_close_to_tell": 2}, "mean_difference": -4.08, "mean_absolute_difference_as_percent_of_the_mean_size": 10.6, "mean_absolute_difference_in_changes_between_members_as_percent_of_their_mean_size": 3.9}, "LC-ωPBE-D3(BJ) against ωB97M-V": {"on_each_member's_sign": {"agree": 6, "disagree": 0}, "on_each_pair's_order": {"agree": 13, "disagree": 0, "too_close_to_tell": 2}, "mean_difference": 7.98, "mean_absolute_difference_as_percent_of_the_mean_size": 20.8, "mean_absolute_difference_in_changes_between_members_as_percent_of_their_mean_size": 6.1}, "ωB97M-V in C-PCM against ωB97M-V": {"on_each_member's_sign": {"agree": 5, "disagree": 1}, "on_each_pair's_order": {"agree": 12, "disagree": 0, "too_close_to_tell": 3}, "mean_difference": -12.3, "mean_absolute_difference_as_percent_of_the_mean_size": 32.2, "mean_absolute_difference_in_changes_between_members_as_percent_of_their_mean_size": 37.0}, "CCSD(T) against ωB97M-V": {"on_each_member's_sign": {"agree": 4, "disagree": 0}, "on_each_pair's_order": {"agree": 6, "disagree": 0}, "mean_difference": 3.17, "mean_absolute_difference_as_percent_of_the_mean_size": 10.2, "mean_absolute_difference_in_changes_between_members_as_percent_of_their_mean_size": 3.7}}}]}